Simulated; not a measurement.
{"material": "I-42m Cu₂ZnGeS₄(001) on F-43m ZnS(100)", "family": "junctions of semiconductors and insulators", "design": {"substrate": "ZnS", "film": "Cu2ZnGeS4", "fit": 1}, "method": "One abrupt interface between two stoichiometric slabs in vacuum, at 0 K, with the film strained to the substrate. Indices are on the axes of each space group's standard setting. Each crystal was relaxed beforehand in r²SCAN+rVV10 in VASP. The learned potential PET-MAD ranked its faces and endings, and with D3 chose the arrangement, and but for magnetic metals and some other magnets set the film's thinning and inner displacements and each slab's far face, which DFT holds as they are. r²SCAN+rVV10 in our DFT code (PAW, 480 eV, dipole correction) relaxed up to 6 Å on each side of the interface, and the same atoms of each slab alone, for up to three pairs of endings. The values are those of the pair with the highest work of separation less the cost of its two cuts, which is the potential's less what the bare slabs gain in DFT. Band edges are those of the unstrained bulk crystals in HSE06, plus any spin–orbit shift from r²SCAN in VASP, lined up by the atoms' potentials in each slab's middle, and followed to the interface along any field there.", "check_against_measurements": {"summary": "The valence offsets were compared with published measurements on 103 pairs, whatever face was measured, and the conduction offsets on 40, many of them derived from measured gaps. They were 0.91 and 0.93 eV off (root mean square). Half of the valence offsets were within 0.38 eV, but 19 missed by over 1 eV, and the worst by 3.9 eV. Sorted afterwards, those with a face that is said to be made neutral by a partly filled plane, or with a warning of a field, did no better than predicting no change, and those with a gap of over 6 eV were about 1.2 eV off. The work and the dipole are unchecked. About a fifth of the library was added after this comparison: most of its magnets, ordered alloys and semimetals, every crystal of over 24 atoms, and those with Pr, Nd or a noble gas.", "properties": {"valence offset": {"bar": "missed, with a mean error in a change of 0.92 eV, against a bar of 0.35 and 1.76 for predicting no change", "least_change_taken_as_resolved": "0.95 eV"}, "conduction offset": {"bar": "missed, with a mean error in a change of 0.70 eV, against a bar of 0.35 and 1.42 for predicting no change", "least_change_taken_as_resolved": "0.95 eV"}}}, "warnings": ["Nothing tests how far the two crystals would react in time, or whether this interface could be grown. Other faces, endings or oxygen contents can give very different values."], "caution": "Some of these results are doubtful; see the notes after them.", "substrate": {"formula": "ZnS", "space_group": "F-43m", "lattice_lengths_A": [5.37, 5.37, 5.37], "face": "(100)", "cells_in_the_ending": 2, "outer_planes_before_relaxing": "Zn, S₂ at 1.3 Å, Zn₂ at 2.7 Å", "on_the_relaxed_bare_face": "each element's outermost atom lies at a depth of 0.0 Å for Zn and 0.2 Å for S", "hse06_gap_eV": 3.4, "r2scan_rvv10_gap_without_spin_orbit_coupling_eV": 2.7, "spin_orbit_coupling_included": true, "bare_ionisation_energy_eV": 6.3, "bare_electron_affinity_eV": 2.9}, "film": {"formula": "Cu2ZnGeS4", "space_group": "I-42m", "lattice_lengths_A": [5.262, 5.262, 10.58], "face": "(001)", "cells_in_the_ending": 1, "outer_planes_before_relaxing": "Cu, S₂ at 1.3 Å, ZnGe at 2.6 Å (the cut goes through a plane of Cu₂, and leaves it partly filled, with Cu)", "on_the_relaxed_bare_face": "each element's outermost atom lies at a depth of 0.0 Å for Cu, 0.2 Å for S, 1.6 Å for Zn and 1.6 Å for Ge", "note": "The lattice lengths are the unstrained crystal's, and the bare levels the strained film's.", "hse06_gap_eV": 1.66, "r2scan_rvv10_gap_without_spin_orbit_coupling_eV": 0.8, "spin_orbit_coupling_included": true, "bare_ionisation_energy_eV": 5.47, "bare_electron_affinity_eV": 3.81}, "fit": "1 cell of Cu₂ZnGeS₄(001) on 2 of ZnS(100), with [100] along [001], in 28.8 Å² and 68 atoms; the film is strained by +2.1% and +2.1% in the plane and −2.6% along its normal", "values": {"valence_offset_eV": 0.14, "conduction_offset_eV": -1.6, "work_of_separation_J_per_m2": 1.39, "shortest_distance_across_A": 2.26, "interface_dipole_eV": -0.69, "alignment": "between types I and II, as the two valence edges are nearly level"}, "standard_errors": {}, "definitions": {"valence_offset_eV": "The film's valence edge less the substrate's.", "conduction_offset_eV": "The film's conduction edge less the substrate's.", "work_of_separation_J_per_m2": "The energy to part the interface into two relaxed slabs, with the film still strained.", "shortest_distance_across_A": "The shortest distance between an atom of the substrate and one of the film.", "interface_dipole_eV": "How far joining raises the film's levels against the substrate's, from where a common vacuum level puts them."}, "search": ["the learned potential PET-MAD, with D3's dispersion, relaxed 32 placings of 2 pairs of endings, and has a work of separation of 1.42 J/m² for this one", "ZnS(100) is made neutral by a partly filled outer plane, and ends, before relaxing and in 2 cells of its face, in Zn, S₂ at 1.3 Å, Zn₂ at 2.7 Å", "Cu₂ZnGeS₄ ends, before relaxing and in one cell of its face, in Cu, S₂ at 1.3 Å, ZnGe at 2.6 Å (the cut goes through a plane of Cu₂, and leaves it partly filled, with Cu)"], "other_endings": ["in the same DFT with ZnS ending in S, Zn₂ at 1.3 Å, S₂ at 2.7 Å, which ranks 1.29 J/m² behind: valence offset +2.86 eV, conduction offset +1.11 eV, dipole +0.25 eV and work of separation 0.39 J/m², with a bare ionisation energy of 8.08 eV for ZnS and Cu–S nearest across (its joined cell's furthest atom, of Cu, moved 0.62 Å; less sure, for charge in r²SCAN's own bands)"], "bonding": "shortest distance across 2.26 Å (Cu–S, the film's atom first); contacts within 1.17 times their covalent radii and 0.7 Å of both atoms' shortest: Cu–S 6.9 per nm² at 2.26 Å, S–Zn 6.9 per nm² at 2.41 Å", "structure": {"cell_A": [[3.798, 3.798, 0.0], [-3.798, 3.798, 0.0], [0.0, 0.0, 56.0]], "symbols": "Zn S S Zn Zn S S Zn Zn S S Zn Zn S S Zn Zn S S Zn Zn S S Zn Zn S S Zn Cu S S Zn Ge S S Cu Cu S S Zn Ge S S Cu Cu S S Zn Ge S S Cu Cu S S Zn Ge S S Cu Cu S S Zn Ge S S Cu", "substrate_atoms": 28, "positions_from_the_learned_potential_A": [[1.89, 1.9, 6.77], [-0.21, 1.9, 6.97], [0.2, 5.7, 6.97], [3.8, 3.8, 8.36], [-0.0, 3.8, 8.36], [1.9, 3.78, 9.71], [-1.9, 3.82, 9.71], [1.9, 1.9, 11.07], [-1.9, 1.9, 11.05], [-0.0, 1.9, 12.39], [0.0, 5.7, 12.39], [-3.8, 3.8, 13.73], [0.0, 3.8, 13.73], [1.9, 3.8, 15.08], [-1.9, 3.8, 15.08], [1.9, 1.9, 16.42], [-1.9, 1.9, 16.42], [0.0, 1.9, 17.76], [0.0, 5.7, 17.76], [-3.79, 3.8, 19.11], [0.0, 3.8, 19.11], [1.9, 3.79, 20.45], [-1.9, 3.8, 20.45], [-1.89, 5.7, 21.8], [-1.89, 1.9, 21.77], [-0.01, 1.86, 23.12], [0.02, 5.73, 23.12], [0.01, 3.79, 24.29], [3.79, 3.81, 49.23], [0.1, 2.1, 49.0], [-0.09, 5.51, 49.0], [-1.9, 1.9, 47.69], [1.9, 1.91, 47.65], [1.92, 3.75, 46.32], [-1.9, 3.86, 46.32], [0.01, 3.8, 45.08], [-3.79, 3.8, 45.06], [0.06, 5.69, 43.81], [-0.06, 1.9, 43.81], [-1.9, 5.7, 42.49], [-1.9, 1.9, 42.49], [-1.89, 3.74, 41.17], [1.91, 3.86, 41.17], [-3.79, 3.8, 39.91], [0.01, 3.8, 39.91], [0.06, 1.9, 38.65], [-0.06, 5.7, 38.65], [-1.9, 1.9, 37.33], [-1.9, 5.7, 37.33], [1.9, 3.74, 36.02], [-1.89, 3.86, 36.02], [0.0, 3.8, 34.76], [-3.79, 3.8, 34.76], [0.06, 5.69, 33.5], [-0.06, 1.9, 33.5], [-1.9, 5.7, 32.18], [-1.9, 1.9, 32.18], [-1.89, 3.74, 30.86], [1.91, 3.86, 30.86], [0.01, 7.59, 29.61], [0.0, 3.8, 29.6], [0.08, 1.89, 28.35], [-0.07, 5.7, 28.34], [-1.89, 1.9, 27.06], [-1.9, 5.69, 27.02], [1.92, 3.75, 25.73], [-1.91, 3.84, 25.73], [0.0, 7.59, 24.42]], "relaxed_positions_A": [[1.89, 1.9, 6.77], [-0.21, 1.9, 6.97], [0.2, 5.7, 6.97], [3.8, 3.8, 8.36], [-0.0, 3.8, 8.36], [1.9, 3.78, 9.71], [-1.9, 3.82, 9.71], [1.9, 1.9, 11.07], [-1.9, 1.9, 11.05], [0.0, 1.9, 12.39], [0.0, 5.7, 12.39], [-3.8, 3.8, 13.73], [0.0, 3.8, 13.73], [1.9, 3.8, 15.08], [-1.9, 3.8, 15.08], [1.9, 1.9, 16.42], [-1.9, 1.9, 16.42], [0.0, 1.9, 17.76], [0.0, 5.7, 17.76], [-3.79, 3.8, 19.1], [0.0, 3.8, 19.1], [1.9, 3.79, 20.44], [-1.9, 3.8, 20.44], [-1.89, 5.69, 21.8], [-1.89, 1.9, 21.76], [-0.01, 1.85, 23.13], [0.02, 5.73, 23.13], [0.01, 3.79, 24.28], [3.79, 3.8, 49.24], [0.1, 2.09, 49.02], [-0.09, 5.51, 49.02], [-1.9, 1.9, 47.71], [1.9, 1.9, 47.66], [1.92, 3.74, 46.33], [-1.9, 3.86, 46.34], [0.01, 3.79, 45.1], [-3.79, 3.79, 45.07], [0.06, 5.69, 43.82], [-0.06, 1.9, 43.82], [-1.9, 5.69, 42.5], [-1.9, 1.9, 42.5], [-1.9, 3.73, 41.18], [1.91, 3.86, 41.18], [-3.79, 3.8, 39.92], [0.01, 3.79, 39.93], [0.06, 1.89, 38.67], [-0.06, 5.69, 38.67], [-1.9, 1.9, 37.35], [-1.9, 5.69, 37.35], [1.9, 3.73, 36.03], [-1.89, 3.86, 36.03], [0.0, 3.8, 34.77], [-3.79, 3.79, 34.77], [0.06, 5.69, 33.51], [-0.06, 1.9, 33.52], [-1.9, 5.69, 32.2], [-1.9, 1.9, 32.2], [-1.9, 3.73, 30.88], [1.91, 3.86, 30.88], [0.01, 7.59, 29.62], [0.01, 3.79, 29.62], [0.07, 1.89, 28.36], [-0.06, 5.7, 28.36], [-1.89, 1.9, 27.06], [-1.89, 5.69, 27.03], [1.93, 3.75, 25.73], [-1.92, 3.84, 25.73], [0.01, 7.59, 24.42]], "largest_force_eV_per_A": 0.029}, "notes_on_the_results": {"known_limit": "Our DFT code often warns that a k-mesh, which is shifted off Γ, lacks the crystal's symmetry. For 107 bulk crystals with that warning, the HSE06 gaps were within 0.1 eV of VASP's. Its effect on the slabs is untested. ", "warnings": ["ZnS's bare levels, and so the dipole, are those of its partly filled plane, and may be far from a real surface's. So may the line-up, where the crystals hardly bond.", "Cu₂ZnGeS₄'s bare levels, and so the dipole, are those of its partly filled plane, and may be far from a real surface's. So may the line-up, where the crystals hardly bond."]}, "run_times": ["structure search with the learned potential PET-MAD and D3 (68 atoms): 119 s on 16 vCPUs (AMD EPYC).", "r²SCAN+rVV10 potentials and edges of a bulk crystal in our DFT code, 2 runs (2 to 8 atoms): 4 to 7 s each on 16 vCPUs (AMD EPYC).", "HSE06 band edges of a bulk crystal in our DFT code, 2 runs (2 to 8 atoms): 9 to 18 s each on 16 vCPUs (AMD EPYC, Intel Xeon).", "r²SCAN+rVV10 relaxation of a slab in our DFT code, 5 runs (28 to 68 atoms): 16 to 180 s each on 16 vCPUs (AMD EPYC).", "r²SCAN+rVV10 single point of a slab in our DFT code, 5 runs (28 to 68 atoms): 14 to 56 s each on 16 vCPUs (AMD EPYC)."]}